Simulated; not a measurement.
{"series": "Thermal ALD on hexagonal MoSi₂(10-11) from Mo(PF3)6", "what_changes": "the co-reactant", "about": "These values are gathered from the members' own records, and the series may have further members that aren't given here. A pair of members is compared in the methods that have both. The methods disagree on it if two put it in opposite orders, each by more than any stated margin, and it's otherwise too close to tell if one is within that margin. Signs are counted likewise. A percentage is null where the mean size is within the margin. Agreement between methods doesn't show that they're right.", "quantities": [{"quantity": "the width of the film's window of self-limited growth up to 400 °C, in K (25 for each temperature in it)", "methods_and_checks": ["Our own mean-field simulations of thermal ALD on one face of the film, every 25 °C from 50 to 650 °C, with rate constants from plane-wave DFT: rev-vdW-DF2's structures and vibrations, and each functional's single points. Doses are 10 Pa of the precursor for 2 s and 100 Pa of each co-reactant for 10 s. optB88-vdW is close kin to rev-vdW-DF2, and RPBE has no dispersion, which can give a molecule a false barrier to landing. The model has only the film's own surface and buries free carbon only where a quantity says so, so it can miss the decomposition that ends a real window. It assumes that by-products never return, so that an uphill cycle can run, that a dose of Si or B limits itself, and that just one layer of a compound film can react in a cycle, and mixes freely. It also assumes that H and a co-reactant's own species don't crowd the precursor's, though in DFT's layers they do. Many windows rest on that, so a note gives rev-vdW-DF2's value with shared crowding where it differs. Each cycle has its own list of steps, whose choice can change a carbon-bearing precursor's growth hundreds of times, and decide whether there is any. A full layer can jam, since a step's products need their whole size in it, which can give a false lack of growth. Growth can be very sensitive to those sizes: making one residue 7% smaller cut one cycle's a hundredfold, and giving fragments that differ only in H their own sizes, in place of one, moved some onsets by over 200 K, in several functionals alike. Growth counts as the film's where it's near its composition, the precursor doesn't go on depositing with its residues, and no one foreign solid stays favoured, with over one atom a nm² of its foreign elements on the face, through all the doses (in unlimited growth, the precursor's) of the last cycle, or of most of the last ones where they swing. One usually is after some dose, so a real film may be impure. Growth doesn't count as self-limited where a longer dose of the precursor, or of a co-reactant with Al or Zn, was found to raise the deposit steeply, to several layers. All four functionals put every checked deposition from a halide, a carbonyl or RuO4 too far uphill, by about half of its enthalpy's mean size, so a lack of growth, or etching, may be false even where they agree. This model missed our pass mark against published processes (70% of each outcome right, and temperatures within 50 K, better than guessing their median and 75% in order). So did an earlier version, whose cases guided its changes. It ran at its own doses, on flat faces, and is fitted to no case, but wasn't built blind to any. Growth counted, self-limited or not, at any temperature that the paper tried, unless one foreign solid stayed favoured. The figures are rev-vdW-DF2's. Its new cases are too few for a pass. Of 6 processes that grew the metal, it grew it in 3, but all of those are just old cases with one more dose. In 6 that grew an oxide or a nitride, it grew no metal, but nothing else either. For 7 precursors, its temperatures of decomposition were a mean 219 K from the published ones (42% of the absolute temperature; +162 K with its sign), or 120 K (23%; +40 K) if their carbon can become graphite, against 85 K for guessing their median. Many of the published ones are only upper bounds, and one is disputed. On the old cases, which are no test of the changes, it grew the metal in 19 of the 24 that did (RPBE in 4, and rev-vdW-DF2 in 2 if every adsorbate crowds every other), and wrongly in 3 of the 11 that didn't. It was off by 78 K (16%; +58 K) in 18 lowest reported temperatures of growth, against 47 K for guessing, and by 267 K (50%; +255 K) in 8 of decomposition, or 126 K (24%; +37 K) with graphite, against 86 K. Temperatures outside 50 to 650 °C count as those ends, and without graphite 9 of the 15 precursors didn't decompose below 650 °C. Most of the processes that grew the metal burn the ligands of Ru, Rh or Ir, and none confirms the model's growth from a chloride, or of a silicide or an aluminide. The model also missed our pass mark on published processes for Co, Cu, Ni, Pt, W and four nitrides, with no silicide or aluminide among them. They were listed beforehand, but the model was then changed after runs on closely related cycles, and a few weren't calculated. In rev-vdW-DF2 it grew the metal in 13 of 15 that did (7 if every adsorbate crowds every other, and 4 in RPBE), though two of those were only a Cu precursor's own decomposition. The count stayed at 13 until more of nitrogen's steps were added, which made it 14, but that came after these results had been seen, so the gain is no test. It grew the metal in just 2 of 12 more that had been set aside as poorer tests. It grew a conducting nitride in 2 of 10 that did, and only from 450 °C. Of 28 that gave an oxide, another nitride or nothing, it wrongly grew the conductor in 11 (4 with that crowding), and nothing in 14. With O₂ or O₃ as the only co-reactant, all 12 processes of Co, Cu, Ni and W really gave oxides, but it gave the metal in 7. It was off by a mean 122 K (23% of the absolute temperature; +89 K with its sign) in 11 lowest reported temperatures of growth, most of all on the nitrides, against 79 K for guessing their median. In 11 temperatures of decomposition, many only bounds and none on Cu or Ni, it was off by 264 K (51%; +264 K), or 135 K (26%; +84 K) with graphite, against 66 K. Those figures count as 650 °C the 2 that didn't grow below that, and the 7 that didn't decompose (1 with graphite)."], "members": [{"member": "Si2Cl6 and then H2", "rev-vdW-DF2": 0.0, "r²SCAN+rVV10": 0.0, "optB88-vdW": 0.0, "RPBE": 0.0}, {"member": "Si2H6", "rev-vdW-DF2": 0.0, "r²SCAN+rVV10": 0.0, "optB88-vdW": 0.0, "RPBE": 0.0}, {"member": "Si3H8", "rev-vdW-DF2": 0.0, "r²SCAN+rVV10": 0.0, "optB88-vdW": 0.0, "RPBE": 0.0}, {"member": "SiCl4 and then H2", "rev-vdW-DF2": 0.0, "r²SCAN+rVV10": 0.0, "optB88-vdW": 0.0, "RPBE": 0.0}, {"member": "SiH2I2", "note": "Near or below the simulated amounts of I*, DFT's layers rebuild the face or react, so their saturation is unsure, and a real face may go on reacting.", "rev-vdW-DF2": 0.0, "r²SCAN+rVV10": 0.0, "optB88-vdW": 0.0, "RPBE": 0.0}, {"member": "SiH3CH3", "rev-vdW-DF2": 0.0, "r²SCAN+rVV10": 0.0, "optB88-vdW": 0.0, "RPBE": 0.0}, {"member": "SiH3Cl", "rev-vdW-DF2": 0.0, "r²SCAN+rVV10": 0.0, "optB88-vdW": 0.0, "RPBE": 0.0}, {"member": "SiH3N(CH3)2", "rev-vdW-DF2": 0.0, "r²SCAN+rVV10": 0.0, "optB88-vdW": 0.0, "RPBE": 0.0}, {"member": "SiH4", "rev-vdW-DF2": 0.0, "r²SCAN+rVV10": 0.0, "optB88-vdW": 0.0, "RPBE": 0.0}, {"member": "SiH4 and then H2", "rev-vdW-DF2": 0.0, "r²SCAN+rVV10": 0.0, "optB88-vdW": 0.0, "RPBE": 0.0}, {"member": "SiHCl3 and then H2", "rev-vdW-DF2": 0.0, "r²SCAN+rVV10": 0.0, "optB88-vdW": 0.0, "RPBE": 0.0}], "agreement": {"margin": 25.0, "all methods but RPBE": {"on_each_member's_sign": {"agree": 0, "disagree": 0, "too_close_to_tell": 11}, "on_each_pair's_order": {"agree": 0, "disagree": 0, "too_close_to_tell": 55}}, "all methods": {"on_each_member's_sign": {"agree": 0, "disagree": 0, "too_close_to_tell": 11}, "on_each_pair's_order": {"agree": 0, "disagree": 0, "too_close_to_tell": 55}}, "r²SCAN+rVV10 against rev-vdW-DF2": {"on_each_member's_sign": {"agree": 0, "disagree": 0, "too_close_to_tell": 11}, "on_each_pair's_order": {"agree": 0, "disagree": 0, "too_close_to_tell": 55}, "mean_difference": 0.0, "mean_absolute_difference_as_percent_of_the_mean_size": null, "mean_absolute_difference_in_changes_between_members_as_percent_of_their_mean_size": null}, "optB88-vdW against rev-vdW-DF2": {"on_each_member's_sign": {"agree": 0, "disagree": 0, "too_close_to_tell": 11}, "on_each_pair's_order": {"agree": 0, "disagree": 0, "too_close_to_tell": 55}, "mean_difference": 0.0, "mean_absolute_difference_as_percent_of_the_mean_size": null, "mean_absolute_difference_in_changes_between_members_as_percent_of_their_mean_size": null}, "RPBE against rev-vdW-DF2": {"on_each_member's_sign": {"agree": 0, "disagree": 0, "too_close_to_tell": 11}, "on_each_pair's_order": {"agree": 0, "disagree": 0, "too_close_to_tell": 55}, "mean_difference": 0.0, "mean_absolute_difference_as_percent_of_the_mean_size": null, "mean_absolute_difference_in_changes_between_members_as_percent_of_their_mean_size": null}}}]}